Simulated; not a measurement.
{"material": "P4/ncc Sr₃SiO₅(101) on F-43m BN(110)", "family": "junctions of semiconductors and insulators", "design": {"substrate": "BN F-43m", "film": "Sr3SiO5", "fit": 1}, "method": "One abrupt interface between two stoichiometric slabs in vacuum, at 0 K, with the film strained to the substrate. Indices are on the axes of each space group's standard setting. Each crystal was relaxed beforehand in r²SCAN+rVV10 in VASP. The learned potential PET-MAD ranked its faces and endings, and with D3 chose the arrangement, and but for magnetic metals and some other magnets set the film's thinning and inner displacements and each slab's far face, which DFT holds as they are. r²SCAN+rVV10 in our DFT code (PAW, 480 eV, dipole correction) relaxed up to 6 Å on each side of the interface, and the same atoms of each slab alone, for up to three pairs of endings. The values are those of the pair with the highest work of separation less the cost of its two cuts, which is the potential's less what the bare slabs gain in DFT. Band edges are those of the unstrained bulk crystals in HSE06, plus any spin–orbit shift from r²SCAN in VASP, lined up by the atoms' potentials in each slab's middle, and followed to the interface along any field there.", "check_against_measurements": {"summary": "The valence offsets were compared with published measurements on 103 pairs, whatever face was measured, and the conduction offsets on 40, many of them derived from measured gaps. They were 0.91 and 0.93 eV off (root mean square). Half of the valence offsets were within 0.38 eV, but 19 missed by over 1 eV, and the worst by 3.9 eV. Sorted afterwards, those with a face that is said to be made neutral by a partly filled plane, or with a warning of a field, did no better than predicting no change, and those with a gap of over 6 eV were about 1.2 eV off. The work and the dipole are unchecked. About a fifth of the library was added after this comparison: most of its magnets, ordered alloys and semimetals, every crystal of over 24 atoms, and those with Pr, Nd or a noble gas.", "properties": {"valence offset": {"bar": "missed, with a mean error in a change of 0.92 eV, against a bar of 0.35 and 1.76 for predicting no change", "least_change_taken_as_resolved": "0.95 eV"}, "conduction offset": {"bar": "missed, with a mean error in a change of 0.70 eV, against a bar of 0.35 and 1.42 for predicting no change", "least_change_taken_as_resolved": "0.95 eV"}}}, "known_limit": "Our DFT code often warns that a k-mesh, which is shifted off Γ, lacks the crystal's symmetry. For 107 bulk crystals with that warning, the HSE06 gaps were within 0.1 eV of VASP's. Its effect on the slabs is untested.", "warnings": ["Only those faces of Sr₃SiO₅ that have small cells were tried, so it may have one of lower energy.", "Nothing tests how far the two crystals would react in time, or whether this interface could be grown. Other faces, endings or oxygen contents can give very different values."], "caution": "Some of these results are doubtful; see the notes after them.", "substrate": {"formula": "BN", "space_group": "F-43m", "lattice_lengths_A": [3.611, 3.611, 3.611], "face": "(110)", "cells_in_the_ending": 1, "outer_planes_before_relaxing": "BN, BN at 1.3 Å, BN at 2.6 Å", "on_the_relaxed_bare_face": "each element's outermost atom lies at a depth of 0.0 Å for N and 0.2 Å for B", "hse06_gap_eV": 5.79, "r2scan_rvv10_gap_without_spin_orbit_coupling_eV": 4.96, "spin_orbit_coupling_included": false, "bare_ionisation_energy_eV": 7.95, "bare_electron_affinity_eV": 2.16}, "film": {"formula": "Sr3SiO5", "space_group": "P4/ncc", "lattice_lengths_A": [6.902, 6.902, 10.787], "face": "(101)", "cells_in_the_ending": 1, "outer_planes_before_relaxing": "O₃, Sr₂O at 1.1 Å, Sr₂Si₂O₂ at 1.4 Å, Sr₂O at 1.8 Å (the cut goes through a plane of O₄, and leaves it partly filled, with O₃)", "on_the_relaxed_bare_face": "each element's outermost atom lies at a depth of 0.0 Å for O, 0.5 Å for Sr and 0.9 Å for Si", "note": "The lattice lengths are the unstrained crystal's, and the bare levels the strained film's.", "hse06_gap_eV": 5.61, "r2scan_rvv10_gap_without_spin_orbit_coupling_eV": 4.64, "spin_orbit_coupling_included": true, "bare_ionisation_energy_eV": 5.67, "bare_electron_affinity_eV": 0.06}, "fit": "1 cell of Sr₃SiO₅(101) on 10 of BN(110), with [010] along [001], in 92.2 Å² and 346 atoms; the film is strained by +4.6% and −0.3% in the plane and −0.7% along its normal", "values": {"valence_offset_eV": 0.0, "conduction_offset_eV": -0.18, "work_of_separation_J_per_m2": 1.53, "shortest_distance_across_A": 1.42, "interface_dipole_eV": -2.28, "alignment": "between types I and II, as the two valence edges are nearly level"}, "standard_errors": {}, "definitions": {"valence_offset_eV": "The film's valence edge less the substrate's.", "conduction_offset_eV": "The film's conduction edge less the substrate's.", "work_of_separation_J_per_m2": "The energy to part the interface into two relaxed slabs, with the film still strained.", "shortest_distance_across_A": "The shortest distance between an atom of the substrate and one of the film.", "interface_dipole_eV": "How far joining raises the film's levels against the substrate's, from where a common vacuum level puts them."}, "search": ["the learned potential PET-MAD, with D3's dispersion, relaxed 32 placings of 2 pairs of endings, and has a work of separation of 1.66 J/m² for this one", "BN ends, before relaxing and in one cell of its face, in BN, BN at 1.3 Å, BN at 2.6 Å", "Sr₃SiO₅ ends, before relaxing and in one cell of its face, in O₃, Sr₂O at 1.1 Å, Sr₂Si₂O₂ at 1.4 Å, Sr₂O at 1.8 Å (the cut goes through a plane of O₄, and leaves it partly filled, with O₃)"], "other_endings": ["in the same DFT with Sr₃SiO₅ ending in O₂, O at 0.5 Å, Sr₂O at 1.2 Å, Sr₂Si₂O₂ at 1.6 Å (the cut goes through a plane of O₄, and leaves it partly filled, with O₂), which ranks 0.26 J/m² behind: valence offset −0.50 eV, conduction offset −0.68 eV, dipole −2.68 eV and work of separation 1.38 J/m², with a bare ionisation energy of 5.77 eV for Sr₃SiO₅ and O–B nearest across (its joined cell's furthest atom, of O, moved 1.40 Å; less sure, for a rearranged joined cell)"], "bonding": "shortest distance across 1.42 Å (O–B, the film's atom first); contacts within 1.17 times their covalent radii and 0.7 Å of both atoms' shortest: O–B 3.3 per nm² at 1.42–1.46 Å, Sr–N 7.6 per nm² at 2.50–2.96 Å, Sr–B 4.3 per nm² at 3.03–3.13 Å", "structure": {"cell_A": [[0.0, 7.221, 0.0], [-12.765, 0.0, 0.0], [0.0, 0.0, 48.0]], "symbols": "B N B N B N B N B N B N B N B N B N B N B N B N B N B N B N B N B N B N B N B N B N B N B N B N B N B N B N B N B N B N B N B N B N B N B N B N B N B N B N B N B N B N B N B N B N B N B N B N B N B N B N B N B N B N B N B N B N B N B N B N B N B N B N B N B N B N B N B N B N B N B N B N B N B N B N B N B N B N B N B N B N B N B N B N B N B N B N B N B N B N B N B N B N B N B N B N B N B N B N B N B N B N B N B N B N B N B N B N B N B N O O O Sr Sr O O Sr Si Si Sr O O Sr Sr O O O O O O Sr Sr O O Sr Si Si Sr O O Sr Sr O O O O O O Sr Sr O O Sr Si Si Sr O O Sr Sr O O O O O O Sr Sr O O Sr Si Si Sr O O Sr Sr O O O O O O Sr Sr O O Sr Si Si Sr O O Sr Sr O O O O O O Sr Sr O O Sr Si Si Sr O O Sr Sr O O O O O O Sr Sr O O Sr Si Si Sr O O Sr Sr O O O", "substrate_atoms": 220, "positions_from_the_learned_potential_A": [[-10.21, 3.42, 7.49], [-8.94, 2.76, 7.27], [-8.94, 1.8, 8.49], [-10.21, 0.92, 8.51], [-10.21, 7.22, 9.83], [-8.94, 2.71, 9.82], [-8.94, 1.81, 11.08], [-10.21, 0.9, 11.08], [-10.21, 3.61, 12.36], [-8.94, 2.71, 12.36], [-8.94, 1.81, 13.64], [-10.21, 0.9, 13.64], [-10.21, 0.0, 14.91], [-8.94, 2.71, 14.91], [-8.94, 1.81, 16.19], [-10.21, 0.9, 16.19], [-10.22, 0.0, 17.47], [-8.94, 2.71, 17.46], [-8.95, 1.78, 18.74], [-10.2, 0.92, 18.76], [-10.22, 7.17, 20.07], [-8.93, 2.8, 20.04], [-10.21, 7.03, 7.49], [-8.94, 6.38, 7.27], [-8.94, 5.41, 8.49], [-10.21, 4.53, 8.51], [-10.21, 3.61, 9.83], [-8.94, 6.32, 9.82], [-8.94, 5.42, 11.08], [-10.21, 4.51, 11.08], [-10.21, 7.22, 12.36], [-8.94, 6.32, 12.36], [-8.94, 5.42, 13.64], [-10.21, 4.51, 13.64], [-10.21, 3.61, 14.91], [-8.94, 6.32, 14.91], [-8.94, 5.42, 16.19], [-10.21, 4.51, 16.19], [-10.22, 3.62, 17.44], [-8.93, 6.32, 17.46], [-8.94, 5.43, 18.76], [-10.21, 4.54, 18.76], [-10.23, 3.42, 19.75], [-8.89, 6.35, 20.0], [-7.66, 3.42, 7.49], [-6.38, 2.76, 7.27], [-6.38, 1.8, 8.49], [-7.66, 0.92, 8.51], [-7.66, 7.22, 9.83], [-6.38, 2.71, 9.82], [-6.38, 1.81, 11.08], [-7.66, 0.9, 11.08], [-7.66, 3.61, 12.36], [-6.38, 2.71, 12.36], [-6.38, 1.81, 13.64], [-7.66, 0.9, 13.64], [-7.66, 0.0, 14.91], [-6.38, 2.71, 14.91], [-6.38, 1.81, 16.19], [-7.66, 0.9, 16.19], [-7.67, 7.22, 17.42], [-6.38, 2.71, 17.46], [-6.39, 1.82, 18.76], [-7.67, 0.93, 18.74], [-7.66, 7.04, 19.73], [-6.42, 2.72, 20.01], [-7.66, 7.03, 7.49], [-6.38, 6.38, 7.27], [-6.38, 5.41, 8.49], [-7.66, 4.53, 8.51], [-7.66, 3.61, 9.83], [-6.38, 6.32, 9.82], [-6.38, 5.42, 11.08], [-7.66, 4.51, 11.08], [-7.66, 7.22, 12.36], [-6.38, 6.32, 12.36], [-6.38, 5.42, 13.64], [-7.66, 4.51, 13.64], [-7.66, 3.61, 14.91], [-6.38, 6.32, 14.91], [-6.38, 5.42, 16.19], [-7.66, 4.51, 16.19], [-7.66, 3.6, 17.42], [-6.38, 6.32, 17.46], [-6.36, 5.4, 18.75], [-7.64, 4.53, 18.75], [-7.66, 3.4, 19.73], [-6.38, 6.42, 20.04], [-5.11, 3.42, 7.49], [-3.83, 2.76, 7.27], [-3.83, 1.8, 8.49], [-5.11, 0.92, 8.51], [-5.11, 7.22, 9.83], [-3.83, 2.71, 9.82], [-3.83, 1.81, 11.08], [-5.11, 0.9, 11.08], [-5.11, 3.61, 12.36], [-3.83, 2.71, 12.36], [-3.83, 1.81, 13.64], [-5.11, 0.9, 13.64], [-5.11, 0.0, 14.91], [-3.83, 2.71, 14.91], [-3.83, 1.81, 16.19], [-5.11, 0.9, 16.19], [-5.1, 7.22, 17.43], [-3.83, 2.72, 17.46], [-3.84, 1.82, 18.76], [-5.12, 0.93, 18.74], [-5.1, 7.07, 19.73], [-3.84, 2.69, 19.99], [-5.11, 7.03, 7.49], [-3.83, 6.38, 7.27], [-3.83, 5.41, 8.49], [-5.11, 4.53, 8.51], [-5.11, 3.61, 9.83], [-3.83, 6.32, 9.82], [-3.83, 5.42, 11.08], [-5.11, 4.51, 11.08], [-5.11, 7.22, 12.36], [-3.83, 6.32, 12.36], [-3.83, 5.42, 13.64], [-5.11, 4.51, 13.64], [-5.11, 3.61, 14.91], [-3.83, 6.32, 14.91], [-3.83, 5.42, 16.19], [-5.11, 4.51, 16.19], [-5.1, 3.62, 17.47], [-3.83, 6.31, 17.47], [-3.84, 5.4, 18.78], [-5.1, 4.53, 18.78], [-5.11, 3.53, 20.09], [-3.83, 6.45, 20.04], [-2.55, 3.42, 7.49], [-1.28, 2.76, 7.27], [-1.28, 1.8, 8.49], [-2.55, 0.92, 8.51], [-2.55, 7.22, 9.83], [-1.28, 2.71, 9.82], [-1.28, 1.81, 11.08], [-2.55, 0.9, 11.08], [-2.55, 3.61, 12.36], [-1.28, 2.71, 12.36], [-1.28, 1.81, 13.64], [-2.55, 0.9, 13.64], [-2.55, 0.0, 14.91], [-1.28, 2.71, 14.91], [-1.28, 1.81, 16.19], [-2.55, 0.9, 16.19], [-2.55, 7.21, 17.43], [-1.28, 2.71, 17.45], [-1.26, 1.8, 18.73], [-2.56, 0.93, 18.71], [-2.55, 7.08, 19.74], [-1.31, 2.68, 19.95], [-2.55, 7.03, 7.49], [-1.28, 6.38, 7.27], [-1.28, 5.41, 8.49], [-2.55, 4.53, 8.51], [-2.55, 3.61, 9.83], [-1.28, 6.32, 9.82], [-1.28, 5.42, 11.08], [-2.55, 4.51, 11.08], [-2.55, 7.22, 12.36], [-1.28, 6.32, 12.36], [-1.28, 5.42, 13.64], [-2.55, 4.51, 13.64], [-2.55, 3.61, 14.91], [-1.28, 6.32, 14.91], [-1.28, 5.42, 16.19], [-2.55, 4.51, 16.19], [-2.55, 3.6, 17.44], [-1.28, 6.31, 17.47], [-1.27, 5.39, 18.78], [-2.56, 4.53, 18.8], [-2.57, 3.35, 19.78], [-1.3, 6.42, 20.06], [-0.0, 3.42, 7.49], [-11.49, 2.76, 7.27], [-11.49, 1.8, 8.49], [-0.0, 0.92, 8.51], [-12.76, 7.22, 9.83], [-11.49, 2.71, 9.82], [-11.49, 1.81, 11.08], [-12.77, 0.9, 11.08], [0.0, 3.61, 12.36], [-11.49, 2.71, 12.36], [-11.49, 1.81, 13.64], [-12.77, 0.9, 13.64], [-12.77, 0.0, 14.91], [-11.49, 2.71, 14.91], [-11.49, 1.81, 16.19], [0.0, 0.9, 16.19], [-12.75, 7.21, 17.44], [-11.48, 2.71, 17.46], [-11.47, 1.81, 18.78], [-12.75, 0.92, 18.75], [-12.75, 7.03, 19.78], [-11.46, 2.75, 19.98], [-0.0, 7.03, 7.49], [-11.49, 6.38, 7.27], [-11.49, 5.41, 8.49], [-0.0, 4.53, 8.51], [-12.76, 3.61, 9.83], [-11.49, 6.32, 9.82], [-11.49, 5.42, 11.08], [-12.77, 4.51, 11.08], [0.0, 7.22, 12.36], [-11.49, 6.32, 12.36], [-11.49, 5.42, 13.64], [-12.77, 4.51, 13.64], [-12.77, 3.61, 14.91], [-11.49, 6.32, 14.91], [-11.49, 5.42, 16.19], [0.0, 4.51, 16.19], [-12.76, 3.62, 17.49], [-11.48, 6.32, 17.45], [-11.51, 5.42, 18.8], [-0.01, 4.53, 18.79], [-0.01, 3.52, 20.17], [-11.5, 6.37, 19.98], [-3.79, 5.05, 40.73], [-1.0, 0.04, 40.73], [-9.24, 1.47, 40.58], [-6.64, 1.32, 40.05], [-0.2, 5.19, 40.28], [-10.69, 6.3, 40.01], [-4.39, 2.44, 40.08], [-9.43, 3.93, 39.65], [-9.41, 0.06, 39.74], [-3.34, 3.73, 39.88], [-3.08, 0.18, 39.97], [-8.02, 6.37, 39.86], [-1.77, 3.26, 39.87], [-12.33, 1.47, 39.74], [-5.92, 5.09, 39.35], [-3.68, 4.23, 38.34], [-11.5, 3.57, 38.68], [-9.61, 0.55, 38.18], [-7.3, 3.03, 38.48], [-5.57, 7.22, 38.33], [-0.85, 5.87, 37.97], [-4.6, 2.21, 37.31], [-11.1, 5.88, 37.31], [-2.62, 0.66, 37.4], [-8.85, 4.67, 37.09], [-1.24, 3.53, 37.2], [-7.6, 3.62, 36.96], [-1.21, 7.13, 37.01], [-7.67, 7.15, 36.84], [-12.74, 0.99, 37.12], [-6.22, 4.39, 36.54], [-10.6, 2.19, 36.62], [-4.07, 5.8, 36.57], [-8.02, 2.48, 35.86], [-3.17, 3.6, 35.68], [-1.43, 6.52, 35.48], [-11.83, 4.3, 35.53], [-10.09, 0.0, 35.34], [-5.24, 1.12, 35.16], [-2.74, 1.37, 34.43], [-9.14, 4.98, 34.42], [-7.14, 6.52, 34.44], [-0.5, 2.47, 34.11], [-5.63, 3.62, 34.13], [-5.71, 7.22, 34.06], [-12.08, 3.61, 34.07], [-12.17, 7.19, 34.01], [-4.52, 6.09, 34.03], [-10.65, 2.93, 33.67], [-8.67, 1.37, 33.71], [-2.3, 4.98, 33.7], [-12.55, 4.73, 32.97], [-7.7, 3.6, 32.79], [-5.95, 0.68, 32.59], [-3.61, 2.92, 32.65], [-1.85, 0.0, 32.45], [-9.77, 6.09, 32.27], [-0.88, 2.23, 31.53], [-7.25, 5.84, 31.55], [-11.67, 0.67, 31.57], [-5.03, 4.74, 31.21], [-10.15, 3.63, 31.23], [-3.85, 3.6, 31.18], [-10.23, 7.21, 31.18], [-3.93, 7.21, 31.12], [-9.05, 1.13, 31.14], [-2.41, 4.29, 30.8], [-6.82, 2.23, 30.82], [-0.42, 5.84, 30.82], [-4.32, 2.48, 30.08], [-12.22, 3.6, 29.9], [-10.49, 6.52, 29.71], [-8.12, 4.3, 29.76], [-6.38, 0.0, 29.57], [-1.53, 1.12, 29.39], [-11.79, 1.37, 28.65], [-5.43, 4.98, 28.65], [-3.44, 6.52, 28.67], [-9.56, 2.47, 28.33], [-1.92, 3.62, 28.35], [-2.0, 7.22, 28.29], [-8.38, 3.61, 28.29], [-8.46, 7.19, 28.24], [-0.81, 6.09, 28.26], [-6.94, 2.93, 27.9], [-4.96, 1.37, 27.93], [-11.36, 4.98, 27.92], [-8.84, 4.73, 27.2], [-3.99, 3.6, 27.02], [-2.24, 0.68, 26.82], [-12.67, 2.92, 26.88], [-10.84, 0.04, 26.72], [-6.19, 5.86, 26.29], [-9.81, 2.22, 25.77], [-3.52, 5.84, 25.73], [-7.76, 0.79, 25.98], [-1.26, 4.71, 25.3], [-6.39, 3.49, 25.4], [-0.03, 3.64, 25.41], [-6.5, 7.18, 25.38], [-0.11, 0.04, 25.34], [-5.1, 0.82, 25.43], [-11.35, 4.37, 25.16], [-2.98, 2.24, 25.09], [-9.39, 5.93, 25.13], [-0.24, 2.46, 24.31], [-8.4, 3.51, 23.88], [-6.93, 6.84, 23.8], [-4.78, 4.83, 23.83], [-2.55, 0.13, 23.7], [-10.14, 0.89, 23.8], [-7.94, 1.6, 22.53], [-1.53, 5.35, 22.6], [-12.36, 7.0, 22.88], [-5.5, 2.37, 23.11], [-10.89, 3.44, 22.76], [-10.76, 7.11, 22.65], [-4.56, 3.64, 22.73], [-4.66, 0.04, 22.72], [-9.97, 5.69, 22.76], [-2.99, 3.26, 22.78], [-1.17, 1.65, 22.23], [-7.62, 5.13, 22.18], [-5.12, 4.3, 21.33], [-0.04, 4.02, 21.48], [-10.21, 0.68, 21.33]], "relaxed_positions_A": [[-10.21, 3.42, 7.49], [-8.94, 2.76, 7.27], [-8.94, 1.8, 8.49], [-10.21, 0.92, 8.51], [-10.21, 7.22, 9.83], [-8.94, 2.71, 9.82], [-8.94, 1.81, 11.08], [-10.21, 0.9, 11.08], [-10.21, 3.61, 12.36], [-8.94, 2.71, 12.36], [-8.94, 1.81, 13.64], [-10.21, 0.9, 13.64], [-10.21, 0.0, 14.91], [-8.94, 2.71, 14.91], [-8.94, 1.81, 16.19], [-10.21, 0.9, 16.19], [-10.22, -0.0, 17.48], [-8.93, 2.71, 17.47], [-8.95, 1.77, 18.77], [-10.2, 0.91, 18.77], [-10.21, 7.17, 20.07], [-8.92, 2.8, 20.06], [-10.21, 7.03, 7.49], [-8.94, 6.38, 7.27], [-8.94, 5.41, 8.49], [-10.21, 4.53, 8.51], [-10.21, 3.61, 9.83], [-8.94, 6.32, 9.82], [-8.94, 5.42, 11.08], [-10.21, 4.51, 11.08], [-10.21, 7.22, 12.36], [-8.94, 6.32, 12.36], [-8.94, 5.42, 13.64], [-10.21, 4.51, 13.64], [-10.21, 3.61, 14.91], [-8.94, 6.32, 14.91], [-8.94, 5.42, 16.19], [-10.21, 4.51, 16.19], [-10.22, 3.61, 17.45], [-8.93, 6.31, 17.46], [-8.94, 5.41, 18.78], [-10.21, 4.53, 18.77], [-10.23, 3.42, 19.76], [-8.88, 6.33, 20.02], [-7.66, 3.42, 7.49], [-6.38, 2.76, 7.27], [-6.38, 1.8, 8.49], [-7.66, 0.92, 8.51], [-7.66, 7.22, 9.83], [-6.38, 2.71, 9.82], [-6.38, 1.81, 11.08], [-7.66, 0.9, 11.08], [-7.66, 3.61, 12.36], [-6.38, 2.71, 12.36], [-6.38, 1.81, 13.64], [-7.66, 0.9, 13.64], [-7.66, 0.0, 14.91], [-6.38, 2.71, 14.91], [-6.38, 1.81, 16.19], [-7.66, 0.9, 16.19], [-7.67, 7.21, 17.44], [-6.38, 2.71, 17.46], [-6.39, 1.81, 18.77], [-7.66, 0.92, 18.75], [-7.66, 7.05, 19.74], [-6.42, 2.7, 20.03], [-7.66, 7.03, 7.49], [-6.38, 6.38, 7.27], [-6.38, 5.41, 8.49], [-7.66, 4.53, 8.51], [-7.66, 3.61, 9.83], [-6.38, 6.32, 9.82], [-6.38, 5.42, 11.08], [-7.66, 4.51, 11.08], [-7.66, 7.22, 12.36], [-6.38, 6.32, 12.36], [-6.38, 5.42, 13.64], [-7.66, 4.51, 13.64], [-7.66, 3.61, 14.91], [-6.38, 6.32, 14.91], [-6.38, 5.42, 16.19], [-7.66, 4.51, 16.19], [-7.65, 3.6, 17.44], [-6.38, 6.31, 17.47], [-6.36, 5.39, 18.77], [-7.64, 4.52, 18.76], [-7.65, 3.4, 19.74], [-6.37, 6.43, 20.05], [-5.11, 3.42, 7.49], [-3.83, 2.76, 7.27], [-3.83, 1.8, 8.49], [-5.11, 0.92, 8.51], [-5.11, 7.22, 9.83], [-3.83, 2.71, 9.82], [-3.83, 1.81, 11.08], [-5.11, 0.9, 11.08], [-5.11, 3.61, 12.36], [-3.83, 2.71, 12.36], [-3.83, 1.81, 13.64], [-5.11, 0.9, 13.64], [-5.11, 0.0, 14.91], [-3.83, 2.71, 14.91], [-3.83, 1.81, 16.19], [-5.11, 0.9, 16.19], [-5.1, 7.21, 17.43], [-3.83, 2.71, 17.46], [-3.84, 1.81, 18.77], [-5.12, 0.92, 18.73], [-5.1, 7.08, 19.74], [-3.83, 2.68, 20.01], [-5.11, 7.03, 7.49], [-3.83, 6.38, 7.27], [-3.83, 5.41, 8.49], [-5.11, 4.53, 8.51], [-5.11, 3.61, 9.83], [-3.83, 6.32, 9.82], [-3.83, 5.42, 11.08], [-5.11, 4.51, 11.08], [-5.11, 7.22, 12.36], [-3.83, 6.32, 12.36], [-3.83, 5.42, 13.64], [-5.11, 4.51, 13.64], [-5.11, 3.61, 14.91], [-3.83, 6.32, 14.91], [-3.83, 5.42, 16.19], [-5.11, 4.51, 16.19], [-5.1, 3.62, 17.48], [-3.83, 6.31, 17.47], [-3.84, 5.38, 18.8], [-5.11, 4.52, 18.8], [-5.11, 3.52, 20.11], [-3.82, 6.44, 20.05], [-2.55, 3.42, 7.49], [-1.28, 2.76, 7.27], [-1.28, 1.8, 8.49], [-2.55, 0.92, 8.51], [-2.55, 7.22, 9.83], [-1.28, 2.71, 9.82], [-1.28, 1.81, 11.08], [-2.55, 0.9, 11.08], [-2.55, 3.61, 12.36], [-1.28, 2.71, 12.36], [-1.28, 1.81, 13.64], [-2.55, 0.9, 13.64], [-2.55, 0.0, 14.91], [-1.28, 2.71, 14.91], [-1.28, 1.81, 16.19], [-2.55, 0.9, 16.19], [-2.55, 7.21, 17.44], [-1.28, 2.71, 17.45], [-1.27, 1.8, 18.75], [-2.56, 0.91, 18.71], [-2.55, 7.08, 19.74], [-1.31, 2.67, 19.97], [-2.55, 7.03, 7.49], [-1.28, 6.38, 7.27], [-1.28, 5.41, 8.49], [-2.55, 4.53, 8.51], [-2.55, 3.61, 9.83], [-1.28, 6.32, 9.82], [-1.28, 5.42, 11.08], [-2.55, 4.51, 11.08], [-2.55, 7.22, 12.36], [-1.28, 6.32, 12.36], [-1.28, 5.42, 13.64], [-2.55, 4.51, 13.64], [-2.55, 3.61, 14.91], [-1.28, 6.32, 14.91], [-1.28, 5.42, 16.19], [-2.55, 4.51, 16.19], [-2.55, 3.6, 17.45], [-1.28, 6.3, 17.47], [-1.26, 5.38, 18.8], [-2.56, 4.52, 18.81], [-2.57, 3.35, 19.8], [-1.3, 6.42, 20.06], [-0.0, 3.42, 7.49], [-11.49, 2.76, 7.27], [-11.49, 1.8, 8.49], [-0.0, 0.92, 8.51], [-12.76, 7.22, 9.83], [-11.49, 2.71, 9.82], [-11.49, 1.81, 11.08], [-12.77, 0.9, 11.08], [0.0, 3.61, 12.36], [-11.49, 2.71, 12.36], [-11.49, 1.81, 13.64], [-12.77, 0.9, 13.64], [-12.77, 0.0, 14.91], [-11.49, 2.71, 14.91], [-11.49, 1.81, 16.19], [0.0, 0.9, 16.19], [-12.76, 7.21, 17.45], [-11.49, 2.71, 17.46], [-11.47, 1.8, 18.8], [-12.75, 0.91, 18.76], [-12.74, 7.02, 19.78], [-11.45, 2.74, 20.0], [-0.0, 7.03, 7.49], [-11.49, 6.38, 7.27], [-11.49, 5.41, 8.49], [-0.0, 4.53, 8.51], [-12.76, 3.61, 9.83], [-11.49, 6.32, 9.82], [-11.49, 5.42, 11.08], [-12.77, 4.51, 11.08], [0.0, 7.22, 12.36], [-11.49, 6.32, 12.36], [-11.49, 5.42, 13.64], [-12.77, 4.51, 13.64], [-12.77, 3.61, 14.91], [-11.49, 6.32, 14.91], [-11.49, 5.42, 16.19], [0.0, 4.51, 16.19], [-12.77, 3.62, 17.5], [-11.49, 6.31, 17.46], [-11.51, 5.41, 18.81], [-0.01, 4.52, 18.79], [-0.0, 3.52, 20.16], [-11.5, 6.35, 20.0], [-3.79, 5.06, 40.77], [-1.0, 0.05, 40.76], [-9.24, 1.48, 40.61], [-6.64, 1.33, 40.09], [-0.2, 5.2, 40.32], [-10.69, 6.31, 40.05], [-4.39, 2.46, 40.11], [-9.43, 3.94, 39.68], [-9.41, 0.08, 39.78], [-3.34, 3.74, 39.91], [-3.08, 0.19, 40.01], [-8.02, 6.38, 39.89], [-1.77, 3.27, 39.9], [-12.33, 1.48, 39.77], [-5.92, 5.1, 39.38], [-3.68, 4.24, 38.37], [-11.5, 3.58, 38.71], [-9.61, 0.56, 38.21], [-7.3, 3.04, 38.51], [-5.57, 7.23, 38.36], [-0.85, 5.88, 38.01], [-4.6, 2.22, 37.35], [-11.1, 5.89, 37.34], [-2.62, 0.67, 37.44], [-8.85, 4.68, 37.12], [-1.24, 3.55, 37.24], [-7.6, 3.63, 37.0], [-1.21, 7.14, 37.04], [-7.67, 7.16, 36.87], [-12.74, 1.0, 37.15], [-6.22, 4.4, 36.58], [-10.6, 2.2, 36.65], [-4.07, 5.81, 36.6], [-8.02, 2.5, 35.89], [-3.17, 3.61, 35.71], [-1.43, 6.54, 35.52], [-11.83, 4.31, 35.57], [-10.09, 0.01, 35.37], [-5.24, 1.13, 35.19], [-2.74, 1.39, 34.46], [-9.14, 4.99, 34.45], [-7.14, 6.54, 34.48], [-0.5, 2.49, 34.14], [-5.63, 3.63, 34.16], [-5.71, 7.23, 34.1], [-12.08, 3.62, 34.1], [-12.17, 7.2, 34.05], [-4.52, 6.1, 34.06], [-10.65, 2.94, 33.7], [-8.67, 1.39, 33.74], [-2.3, 5.0, 33.73], [-12.55, 4.74, 33.0], [-7.7, 3.61, 32.82], [-5.95, 0.69, 32.63], [-3.61, 2.94, 32.69], [-1.85, 0.01, 32.49], [-9.77, 6.1, 32.31], [-0.88, 2.24, 31.57], [-7.25, 5.85, 31.58], [-11.67, 0.68, 31.61], [-5.03, 4.75, 31.25], [-10.15, 3.64, 31.27], [-3.85, 3.62, 31.22], [-10.23, 7.23, 31.21], [-3.93, 7.22, 31.15], [-9.05, 1.14, 31.17], [-2.41, 4.31, 30.84], [-6.82, 2.24, 30.85], [-0.42, 5.86, 30.86], [-4.32, 2.5, 30.12], [-12.22, 3.61, 29.94], [-10.49, 6.54, 29.74], [-8.12, 4.31, 29.79], [-6.38, 0.01, 29.6], [-1.53, 1.13, 29.42], [-11.79, 1.39, 28.69], [-5.43, 4.99, 28.68], [-3.44, 6.54, 28.7], [-9.56, 2.49, 28.37], [-1.92, 3.63, 28.39], [-2.0, 7.23, 28.32], [-8.38, 3.62, 28.33], [-8.46, 7.2, 28.27], [-0.81, 6.1, 28.29], [-6.94, 2.94, 27.93], [-4.96, 1.39, 27.97], [-11.36, 5.0, 27.96], [-8.84, 4.74, 27.23], [-3.99, 3.61, 27.05], [-2.24, 0.69, 26.85], [-12.67, 2.94, 26.91], [-10.84, 0.05, 26.75], [-6.21, 5.87, 26.34], [-9.82, 2.21, 25.81], [-3.52, 5.84, 25.78], [-7.75, 0.81, 26.02], [-1.26, 4.74, 25.36], [-6.39, 3.49, 25.45], [-0.04, 3.65, 25.45], [-6.5, 7.19, 25.42], [-0.12, 0.06, 25.37], [-5.09, 0.81, 25.47], [-11.35, 4.38, 25.19], [-2.99, 2.24, 25.12], [-9.38, 5.93, 25.16], [-0.26, 2.47, 24.35], [-8.39, 3.52, 23.91], [-6.94, 6.85, 23.84], [-4.8, 4.85, 23.86], [-2.54, 0.14, 23.74], [-10.14, 0.9, 23.83], [-7.93, 1.61, 22.58], [-1.49, 5.37, 22.65], [-12.35, 7.03, 22.9], [-5.48, 2.37, 23.18], [-10.9, 3.44, 22.78], [-10.75, 7.12, 22.67], [-4.56, 3.65, 22.77], [-4.66, 0.03, 22.77], [-9.97, 5.7, 22.8], [-2.97, 3.3, 22.81], [-1.18, 1.68, 22.26], [-7.61, 5.14, 22.22], [-5.13, 4.28, 21.36], [-0.05, 4.01, 21.49], [-10.19, 0.68, 21.34]], "largest_force_eV_per_A": 0.209}, "notes_on_the_results": {"warnings": ["Sr₃SiO₅'s bare levels, and so the dipole, are those of its partly filled plane, and may be far from a real surface's. So may the line-up, where the crystals hardly bond.", "Alone, the slab of Sr₃SiO₅ has rearranged, moving an atom of O by 1.4 Å. Its bare levels are that slab's, and the work is measured against it."]}, "run_times": ["structure search with the learned potential PET-MAD and D3 (346 atoms): 1,929 s on 16 vCPUs (AMD EPYC).", "r²SCAN+rVV10 potentials and edges of a bulk crystal in our DFT code, 2 runs (2 to 36 atoms): 5 to 10 s each on 16 vCPUs (AMD EPYC).", "HSE06 band edges of a bulk crystal in our DFT code (2 atoms): 6 s on 16 vCPUs (AMD EPYC).", "HSE06 band edges of a bulk crystal in our DFT code (36 atoms): 8 s on 60 vCPUs (AMD EPYC).", "r²SCAN+rVV10 relaxation of a slab in our DFT code, 5 runs (126 to 346 atoms): 126 to 2,901 s each on 16 vCPUs (AMD EPYC).", "r²SCAN+rVV10 single point of a slab in our DFT code, 5 runs (126 to 346 atoms): 69 to 531 s each on 16 vCPUs (AMD EPYC)."]}